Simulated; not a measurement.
{"material": "P4mm PbTiO₃(100) on Fd-3m Si(110)", "family": "junctions of semiconductors and insulators", "design": {"substrate": "Si", "film": "PbTiO3", "fit": 1}, "method": "One abrupt interface between two stoichiometric slabs in vacuum, at 0 K, with the film strained to the substrate. Indices are on the axes of each space group's standard setting. Each crystal was relaxed beforehand in r²SCAN+rVV10 in VASP. The learned potential PET-MAD ranked its faces and endings, and with D3 chose the arrangement, and but for magnetic metals and some other magnets set the film's thinning and inner displacements and each slab's far face, which DFT holds as they are. r²SCAN+rVV10 in our DFT code (PAW, 480 eV, dipole correction) relaxed up to 6 Å on each side of the interface, and the same atoms of each slab alone, for up to three pairs of endings. The values are those of the pair with the highest work of separation less the cost of its two cuts, which is the potential's less what the bare slabs gain in DFT. Band edges are those of the unstrained bulk crystals in HSE06, plus any spin–orbit shift from r²SCAN in VASP, lined up by the atoms' potentials in each slab's middle, and followed to the interface along any field there.", "check_against_measurements": {"summary": "The valence offsets were compared with published measurements on 103 pairs, whatever face was measured, and the conduction offsets on 40, many of them derived from measured gaps. They were 0.91 and 0.93 eV off (root mean square). Half of the valence offsets were within 0.38 eV, but 19 missed by over 1 eV, and the worst by 3.9 eV. Sorted afterwards, those with a face that is said to be made neutral by a partly filled plane, or with a warning of a field, did no better than predicting no change, and those with a gap of over 6 eV were about 1.2 eV off. The work and the dipole are unchecked. About a fifth of the library was added after this comparison: most of its magnets, ordered alloys and semimetals, every crystal of over 24 atoms, and those with Pr, Nd or a noble gas.", "properties": {"valence offset": {"bar": "missed, with a mean error in a change of 0.92 eV, against a bar of 0.35 and 1.76 for predicting no change", "least_change_taken_as_resolved": "0.95 eV"}, "conduction offset": {"bar": "missed, with a mean error in a change of 0.70 eV, against a bar of 0.35 and 1.42 for predicting no change", "least_change_taken_as_resolved": "0.95 eV"}}}, "known_limit": "Our DFT code often warns that a k-mesh, which is shifted off Γ, lacks the crystal's symmetry. For 107 bulk crystals with that warning, the HSE06 gaps were within 0.1 eV of VASP's. Its effect on the slabs is untested.", "warnings": ["Nothing tests how far the two crystals would react in time, or whether this interface could be grown. Other faces, endings or oxygen contents can give very different values."], "caution": "Some of these results are doubtful; see the notes after them.", "substrate": {"formula": "Si", "space_group": "Fd-3m", "lattice_lengths_A": [5.431, 5.431, 5.431], "face": "(110)", "cells_in_the_ending": 1, "outer_planes_before_relaxing": "Si₂, Si₂ at 1.9 Å", "hse06_gap_eV": 1.12, "r2scan_rvv10_gap_without_spin_orbit_coupling_eV": 0.72, "spin_orbit_coupling_included": false, "bare_ionisation_energy_eV": 5.51, "bare_electron_affinity_eV": 4.39}, "film": {"formula": "PbTiO3", "space_group": "P4mm", "lattice_lengths_A": [3.895, 3.895, 4.133], "face": "(100)", "cells_in_the_ending": 1, "outer_planes_before_relaxing": "TiO₂, PbO at 1.9 Å", "on_the_relaxed_bare_face": "each element's outermost atom lies at a depth of 0.0 Å for O, 0.2 Å for Ti and 1.8 Å for Pb", "note": "The lattice lengths are the unstrained crystal's, and the bare levels the strained film's.", "hse06_gap_eV": 2.86, "r2scan_rvv10_gap_without_spin_orbit_coupling_eV": 2.0, "spin_orbit_coupling_included": true, "bare_ionisation_energy_eV": 6.22, "bare_electron_affinity_eV": 3.36}, "fit": "4 cells of PbTiO₃(100) on 3 of Si(110), with [010] along [1-10], in 62.6 Å² and 178 atoms; the film is strained by −1.4% and −1.4% in the plane and +1.5% along its normal", "values": {"valence_offset_eV": -1.89, "conduction_offset_eV": -0.15, "work_of_separation_J_per_m2": 1.43, "shortest_distance_across_A": 1.64, "interface_dipole_eV": -1.18, "alignment": "between types I and II, as the two conduction edges are nearly level"}, "standard_errors": {}, "definitions": {"valence_offset_eV": "The film's valence edge less the substrate's.", "conduction_offset_eV": "The film's conduction edge less the substrate's.", "work_of_separation_J_per_m2": "The energy to part the interface into two relaxed slabs, with the film still strained.", "shortest_distance_across_A": "The shortest distance between an atom of the substrate and one of the film.", "interface_dipole_eV": "How far joining raises the film's levels against the substrate's, from where a common vacuum level puts them."}, "search": ["the learned potential PET-MAD, with D3's dispersion, relaxed 32 placings of 2 pairs of endings, and has a work of separation of 1.49 J/m² for this one", "Si ends, before relaxing and in one cell of its face, in Si₂, Si₂ at 1.9 Å", "PbTiO₃ ends, before relaxing and in one cell of its face, in TiO₂, PbO at 1.9 Å", "the far face of Si, away from the interface, is capped with hydrogen, which the count of atoms includes"], "other_endings": ["in the same DFT with PbTiO₃ ending in PbO, TiO₂ at 1.9 Å, which ranks 0.59 J/m² behind: valence offset −0.66 eV, conduction offset +1.09 eV, dipole −1.11 eV and work of separation 0.85 J/m², with a bare ionisation energy of 5.05 eV for PbTiO₃ and O–Si nearest across (its joined cell's furthest atom, of O, moved 1.66 Å; less sure, for next to no gap in the joined cell, states deep in a bare slab's gap, a rearranged joined cell and the start of a reaction or of mixing)"], "bonding": "shortest distance across 1.64 Å (O–Si, the film's atom first); contacts within 1.17 times their covalent radii and 0.7 Å of both atoms' shortest: O–Si 4.8 per nm² at 1.64–1.74 Å, Ti–Si 4.8 per nm² at 2.49–3.08 Å", "structure": {"cell_A": [[3.84, 0.0, 0.0], [0.0, 16.293, 0.0], [0.0, 0.0, 56.0]], "symbols": "Si Si Si Si Si Si Si Si Si Si Si Si Si Si Si Si Si Si Si Si Si Si Si Si H H Si Si Si Si Si Si Si Si Si Si Si Si Si Si Si Si Si Si Si Si Si Si Si Si H H Si Si Si Si Si Si Si Si Si Si Si Si Si Si Si Si Si Si Si Si Si Si Si Si H H Pb O Ti O O Pb O Ti O O Pb O Ti O O Pb O Ti O O Pb O Ti O O Pb O Ti O O Pb O Ti O O Pb O Ti O O Pb O Ti O O Pb O Ti O O Pb O Ti O O Pb O Ti O O Pb O Ti O O Pb O Ti O O Pb O Ti O O Pb O Ti O O Pb O Ti O O Pb O Ti O O Pb O Ti O O Pb O Ti O O", "substrate_atoms": 78, "positions_from_the_learned_potential_A": [[0.01, 1.35, 8.08], [1.93, 0.02, 8.07], [1.93, 4.08, 9.97], [0.01, 2.72, 9.97], [0.0, 1.36, 11.89], [1.92, 0.0, 11.89], [1.92, 4.07, 13.8], [0.0, 2.72, 13.8], [0.0, 1.36, 15.72], [1.92, 0.0, 15.72], [1.92, 4.07, 17.64], [0.0, 2.72, 17.64], [0.0, 1.36, 19.56], [1.92, 0.0, 19.56], [1.92, 4.07, 21.48], [0.0, 2.72, 21.48], [0.0, 1.36, 23.4], [1.92, 0.0, 23.4], [1.92, 4.12, 25.32], [3.84, 2.81, 25.23], [3.84, 1.54, 27.14], [1.92, 0.24, 27.06], [1.91, 4.02, 29.23], [3.83, 2.64, 29.2], [0.01, 2.22, 6.86], [1.93, 15.44, 6.86], [0.01, 6.79, 8.08], [1.93, 5.45, 8.07], [1.93, 9.51, 9.97], [0.01, 8.15, 9.97], [0.0, 6.79, 11.89], [1.92, 5.44, 11.89], [1.92, 9.5, 13.8], [0.0, 8.15, 13.8], [0.0, 6.79, 15.72], [1.92, 5.43, 15.72], [1.92, 9.5, 17.64], [0.0, 8.15, 17.64], [0.0, 6.79, 19.56], [1.92, 5.43, 19.56], [1.92, 9.5, 21.48], [0.0, 8.15, 21.48], [0.0, 6.79, 23.4], [1.92, 5.43, 23.4], [1.92, 9.48, 25.35], [3.84, 8.13, 25.33], [3.83, 6.72, 27.22], [1.91, 5.39, 27.3], [1.91, 9.26, 29.23], [3.83, 7.91, 29.23], [0.01, 7.65, 6.86], [1.93, 4.58, 6.86], [0.01, 12.22, 8.08], [1.93, 10.88, 8.07], [1.93, 14.94, 9.97], [0.01, 13.59, 9.97], [0.0, 12.22, 11.89], [1.92, 10.87, 11.89], [1.92, 14.94, 13.8], [0.0, 13.58, 13.8], [0.0, 12.22, 15.72], [1.92, 10.86, 15.72], [1.92, 14.94, 17.64], [0.0, 13.58, 17.64], [0.0, 12.22, 19.56], [1.92, 10.86, 19.56], [1.92, 14.94, 21.48], [0.0, 13.58, 21.48], [0.0, 12.22, 23.4], [1.92, 10.86, 23.4], [1.92, 14.9, 25.33], [3.83, 13.51, 25.36], [3.84, 12.09, 27.27], [1.91, 10.74, 27.36], [1.94, 14.82, 28.5], [0.02, 13.67, 28.98], [0.01, 13.09, 6.86], [1.93, 10.01, 6.86], [1.92, 12.16, 49.14], [3.83, 9.48, 49.14], [3.83, 9.82, 47.27], [3.82, 11.59, 47.27], [1.91, 9.46, 47.25], [1.91, 12.0, 45.23], [3.83, 9.5, 45.25], [3.83, 9.81, 43.3], [3.83, 11.57, 43.3], [1.91, 9.48, 43.3], [1.91, 12.0, 41.32], [3.83, 9.5, 41.32], [3.83, 9.81, 39.34], [3.83, 11.57, 39.34], [1.91, 9.48, 39.34], [1.91, 12.0, 37.37], [3.83, 9.5, 37.37], [3.83, 9.76, 35.41], [3.83, 11.51, 35.38], [1.91, 9.42, 35.3], [1.88, 12.09, 33.5], [3.83, 9.47, 33.23], [3.83, 10.05, 31.51], [3.83, 11.77, 31.6], [1.91, 9.79, 30.89], [1.92, 8.08, 49.14], [3.83, 5.41, 49.14], [3.83, 5.74, 47.27], [3.82, 7.52, 47.27], [1.91, 5.39, 47.25], [1.91, 7.92, 45.23], [3.83, 5.43, 45.25], [3.83, 5.74, 43.3], [3.83, 7.5, 43.3], [1.91, 5.41, 43.3], [1.91, 7.93, 41.32], [3.83, 5.43, 41.32], [3.83, 5.74, 39.34], [3.83, 7.5, 39.34], [1.91, 5.41, 39.34], [1.91, 7.93, 37.37], [3.83, 5.43, 37.37], [3.82, 5.61, 35.43], [3.83, 7.48, 35.26], [1.91, 5.53, 35.29], [1.9, 7.64, 33.6], [3.84, 5.7, 33.14], [3.82, 5.28, 31.4], [3.83, 7.07, 30.65], [1.9, 4.99, 30.68], [1.92, 4.01, 49.14], [3.83, 1.34, 49.14], [3.83, 1.67, 47.27], [3.82, 3.45, 47.27], [1.91, 1.31, 47.25], [1.91, 3.85, 45.23], [3.83, 1.36, 45.25], [3.83, 1.67, 43.3], [3.83, 3.42, 43.3], [1.91, 1.34, 43.3], [1.91, 3.86, 41.32], [3.83, 1.36, 41.32], [3.83, 1.67, 39.34], [3.83, 3.42, 39.34], [1.91, 1.34, 39.34], [1.91, 3.86, 37.37], [3.83, 1.36, 37.37], [3.81, 1.68, 35.45], [3.83, 3.54, 35.38], [1.91, 1.46, 35.45], [1.86, 3.34, 33.33], [0.01, 1.42, 33.53], [3.76, 1.39, 31.47], [3.82, 3.43, 31.76], [1.9, 1.44, 31.63], [1.92, 16.23, 49.14], [3.83, 13.56, 49.14], [3.83, 13.89, 47.27], [3.82, 15.67, 47.27], [1.91, 13.53, 47.25], [1.91, 16.07, 45.23], [3.83, 13.58, 45.25], [3.83, 13.88, 43.3], [3.83, 15.64, 43.3], [1.91, 13.56, 43.3], [1.91, 16.07, 41.32], [3.83, 13.58, 41.32], [3.83, 13.88, 39.34], [3.83, 15.64, 39.34], [1.91, 13.56, 39.34], [1.91, 16.07, 37.37], [3.83, 13.58, 37.37], [3.82, 13.95, 35.46], [3.83, 15.73, 35.45], [1.91, 13.59, 35.46], [1.83, 15.96, 33.44], [0.01, 13.66, 33.55], [3.74, 13.91, 31.55], [3.83, 15.77, 31.5], [1.91, 13.76, 31.7]], "relaxed_positions_A": [[0.01, 1.35, 8.08], [1.93, 0.02, 8.07], [1.93, 4.08, 9.97], [0.01, 2.72, 9.97], [0.0, 1.36, 11.89], [1.92, 0.0, 11.89], [1.92, 4.07, 13.8], [0.0, 2.72, 13.8], [0.0, 1.36, 15.72], [1.92, 0.0, 15.72], [1.92, 4.07, 17.64], [0.0, 2.72, 17.64], [0.0, 1.36, 19.56], [1.92, 0.0, 19.56], [1.92, 4.07, 21.48], [0.0, 2.72, 21.48], [0.0, 1.36, 23.4], [1.92, 0.0, 23.4], [1.92, 4.09, 25.32], [3.84, 2.74, 25.29], [3.85, 1.44, 27.22], [1.93, 0.1, 27.23], [1.92, 4.07, 29.24], [3.84, 2.7, 29.2], [0.01, 2.22, 6.86], [1.93, 15.44, 6.86], [0.01, 6.79, 8.08], [1.93, 5.45, 8.07], [1.93, 9.51, 9.97], [0.01, 8.15, 9.97], [0.0, 6.79, 11.89], [1.92, 5.44, 11.89], [1.92, 9.5, 13.8], [0.0, 8.15, 13.8], [0.0, 6.79, 15.72], [1.92, 5.43, 15.72], [1.92, 9.5, 17.64], [0.0, 8.15, 17.64], [0.0, 6.79, 19.56], [1.92, 5.43, 19.56], [1.92, 9.5, 21.48], [0.0, 8.15, 21.48], [0.0, 6.79, 23.4], [1.92, 5.43, 23.4], [1.92, 9.49, 25.34], [3.84, 8.14, 25.32], [3.84, 6.75, 27.21], [1.92, 5.4, 27.29], [1.91, 9.33, 29.22], [3.83, 7.97, 29.22], [0.01, 7.65, 6.86], [1.93, 4.58, 6.86], [0.01, 12.22, 8.08], [1.93, 10.88, 8.07], [1.93, 14.94, 9.97], [0.01, 13.59, 9.97], [0.0, 12.22, 11.89], [1.92, 10.87, 11.89], [1.92, 14.94, 13.8], [0.0, 13.58, 13.8], [0.0, 12.22, 15.72], [1.92, 10.86, 15.72], [1.92, 14.94, 17.64], [0.0, 13.58, 17.64], [0.0, 12.22, 19.56], [1.92, 10.86, 19.56], [1.92, 14.94, 21.48], [0.0, 13.58, 21.48], [0.0, 12.22, 23.4], [1.92, 10.86, 23.4], [1.92, 14.95, 25.36], [3.84, 13.56, 25.34], [3.85, 12.11, 27.21], [1.92, 10.78, 27.32], [1.94, 14.96, 29.06], [0.02, 13.66, 28.9], [0.01, 13.09, 6.86], [1.93, 10.01, 6.86], [1.91, 12.3, 49.18], [3.82, 9.63, 49.18], [3.83, 9.96, 47.32], [3.82, 11.73, 47.31], [1.9, 9.6, 47.29], [1.91, 12.14, 45.28], [3.82, 9.64, 45.29], [3.82, 9.95, 43.34], [3.82, 11.71, 43.34], [1.9, 9.62, 43.34], [1.9, 12.14, 41.36], [3.82, 9.64, 41.36], [3.82, 9.95, 39.39], [3.82, 11.71, 39.39], [1.9, 9.62, 39.38], [1.9, 12.14, 37.41], [3.82, 9.64, 37.41], [3.82, 9.91, 35.44], [3.82, 11.65, 35.44], [1.9, 9.54, 35.33], [1.89, 12.26, 33.5], [3.83, 9.64, 33.23], [3.82, 10.2, 31.51], [3.81, 11.9, 31.56], [1.9, 9.92, 30.86], [1.91, 8.22, 49.18], [3.82, 5.55, 49.18], [3.83, 5.88, 47.32], [3.82, 7.66, 47.31], [1.9, 5.53, 47.29], [1.91, 8.07, 45.28], [3.82, 5.57, 45.29], [3.82, 5.88, 43.34], [3.82, 7.64, 43.34], [1.9, 5.55, 43.34], [1.9, 8.07, 41.36], [3.82, 5.57, 41.36], [3.82, 5.88, 39.39], [3.82, 7.64, 39.39], [1.9, 5.55, 39.38], [1.9, 8.07, 37.41], [3.82, 5.57, 37.41], [3.82, 5.74, 35.46], [3.83, 7.61, 35.27], [1.91, 5.68, 35.33], [1.89, 7.77, 33.64], [3.84, 5.82, 33.15], [3.82, 5.37, 31.43], [3.83, 7.13, 30.63], [1.91, 5.08, 30.66], [1.91, 4.15, 49.18], [3.82, 1.48, 49.18], [3.83, 1.81, 47.32], [3.82, 3.59, 47.31], [1.9, 1.45, 47.29], [1.91, 3.99, 45.28], [3.82, 1.5, 45.29], [3.82, 1.81, 43.34], [3.82, 3.56, 43.34], [1.9, 1.48, 43.34], [1.9, 4.0, 41.36], [3.82, 1.5, 41.36], [3.82, 1.81, 39.39], [3.82, 3.56, 39.39], [1.9, 1.48, 39.38], [1.9, 4.0, 37.41], [3.82, 1.5, 37.41], [3.8, 1.79, 35.46], [3.83, 3.69, 35.43], [1.91, 1.64, 35.52], [1.85, 3.44, 33.42], [0.02, 1.68, 33.57], [3.74, 1.53, 31.52], [3.83, 3.56, 31.76], [1.9, 1.59, 31.65], [1.91, 16.37, 49.18], [3.82, 13.7, 49.18], [3.83, 14.03, 47.32], [3.82, 15.81, 47.31], [1.9, 13.67, 47.29], [1.91, 16.21, 45.28], [3.82, 13.72, 45.29], [3.82, 14.03, 43.34], [3.82, 15.78, 43.34], [1.9, 13.7, 43.34], [1.9, 16.22, 41.36], [3.82, 13.72, 41.36], [3.82, 14.03, 39.39], [3.82, 15.78, 39.39], [1.9, 13.7, 39.38], [1.9, 16.22, 37.41], [3.82, 13.72, 37.41], [3.82, 14.1, 35.46], [3.83, 15.89, 35.49], [1.9, 13.74, 35.51], [1.85, 15.94, 33.32], [-0.02, 13.78, 33.61], [3.79, 14.06, 31.36], [3.83, 15.94, 31.72], [1.89, 13.88, 31.81]], "largest_force_eV_per_A": 0.068}, "notes_on_the_results": {"warnings": ["Alone, the slab of Si has states deep in its gap, as a face that isn't fully reconstructed does. Its bare levels, the dipole and the work may therefore be far from a real surface's, and so may the line-up where the crystals hardly bond.", "The joined cell has next to no gap in r²SCAN, so the offsets depend on how the states there are filled."]}, "run_times": ["structure search with the learned potential PET-MAD and D3 (178 atoms): 653 s on 16 vCPUs (AMD EPYC).", "r²SCAN+rVV10 potentials and edges of a bulk crystal in our DFT code, 2 runs (2 to 5 atoms): 4 to 5 s each on 16 vCPUs (AMD EPYC, Intel Xeon).", "HSE06 band edges of a bulk crystal in our DFT code, 2 runs (2 to 5 atoms): 6 to 10 s each on 16 vCPUs (AMD EPYC, Intel Xeon).", "r²SCAN+rVV10 relaxation of a slab in our DFT code, 5 runs (78 to 178 atoms): 51 to 1,038 s each on 16 vCPUs (AMD EPYC, Intel Xeon).", "r²SCAN+rVV10 single point of a slab in our DFT code, 5 runs (78 to 178 atoms): 25 to 244 s each on 16 vCPUs (AMD EPYC, Intel Xeon)."]}